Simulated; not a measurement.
{"series": "Reactions of SiF4 in the gas: exchange at Si–F", "what_changes": "the other molecule", "about": "These values are gathered from the members' own records, and the series may have further members that aren't given here. A pair of members is compared in the methods that have both. The methods disagree on it if two put it in opposite orders, each by more than any stated margin, and it's otherwise too close to tell if one is within that margin. Signs are counted likewise. A percentage is null where the mean size is within the margin. Agreement between methods doesn't show that they're right.", "quantities": [{"quantity": "the reaction's enthalpy at 298 K, in kJ/mol", "methods_and_checks": ["Single points in def2-TZVPD in PySCF, on ωB97X-D3(BJ) structures (or in a few cases ωB97X-V's) that the learned potential OrbMol-v2 proposed, with harmonic thermal terms. Each is one reaction of free molecules in the gas, which was listed by rule, and the pair may react faster in another way. Against measurements on small molecules, ωB97M-V missed three of our five marks. Its reaction enthalpies are off by 7 kJ/mol on average (8%) in 27 cases with no transition metal, which passed, and by 20 (24%) in 14 with one, which missed. Its 16 rates of abstraction are off threefold on average, which passed. Its 12 other rates are off twentyfold, and their changes between like cases by 106%, which missed. The worst are its only two of transition metals: Ti(NMe2)4 with NH3 is ten million times too slow, for no known reason, and Fe(CO)4 with H2, which changes spin, 20,000 times too fast. Its 20 activation energies are off by 7 kJ/mol (42%), which missed. In that order CCSD(T), which lacks that Ti case, is off by 6%, 16%, elevenfold, eightfold and 21%. Four more cases have no calculated rate. Nearly all the rates are of silanes and germanes, and none is of Mo, W, Ru, Rh or Ir, nor of an exchange between centres, a silylation, an addition to an oxo or a transfer of O."], "members": [{"member": "SiF4 + (CH3)2NNH2 → SiF3NHN(CH3)2 + HF", "ωB97M-V": 62.9, "PW6B95-D3(BJ)": 64.6, "PBE0-D3(BJ)": 59.7, "r²SCAN-D4": 68.9}, {"member": "SiF4 + (CH3)3CNH2 → SiF3NHC(CH3)3 + HF", "ωB97M-V": 59.3, "PW6B95-D3(BJ)": 59.6, "PBE0-D3(BJ)": 56.5, "r²SCAN-D4": 65.7}, {"member": "SiF4 + Al(C2H5)3 → SiF3CH2CH3 + Al(C2H5)2F", "ωB97M-V": -76.9, "PW6B95-D3(BJ)": -77.1, "PBE0-D3(BJ)": -76.8, "r²SCAN-D4": -75.5}, {"member": "SiF4 + Al(CH3)2Cl → SiClF3 + Al(CH3)2F", "ωB97M-V": 30.4, "PW6B95-D3(BJ)": 31.1, "PBE0-D3(BJ)": 31.4, "r²SCAN-D4": 32.1}, {"member": "SiF4 + Al(CH3)3 → SiF3CH3 + Al(CH3)2F", "ωB97M-V": -73.2, "PW6B95-D3(BJ)": -73.6, "PBE0-D3(BJ)": -73.1, "r²SCAN-D4": -71.6}, {"member": "SiF4 + Al(N(CH3)2)3 → SiF3N(CH3)2 + Al(N(CH3)2)2F", "ωB97M-V": -40.1, "PW6B95-D3(BJ)": -39.6, "PBE0-D3(BJ)": -40.2, "r²SCAN-D4": -37.1}, {"member": "SiF4 + AlCl3 → SiClF3 + AlCl2F", "ωB97M-V": 29.7, "PW6B95-D3(BJ)": 31.0, "PBE0-D3(BJ)": 30.8, "r²SCAN-D4": 30.7}, {"member": "SiF4 + AlH(CH3)2 → SiHF3 + Al(CH3)2F", "note": "Its own record has doubts.", "ωB97M-V": -52.8, "PW6B95-D3(BJ)": -54.2, "PBE0-D3(BJ)": -52.8, "r²SCAN-D4": -51.5}, {"member": "SiF4 + AlH3 → SiHF3 + AlH2F", "note": "Its own record has doubts.", "ωB97M-V": -44.6, "PW6B95-D3(BJ)": -45.9, "PBE0-D3(BJ)": -44.4, "r²SCAN-D4": -43.0}, {"member": "SiF4 + AlI3 → SiF3I + AlFI2", "ωB97M-V": 44.5, "PW6B95-D3(BJ)": 49.0, "PBE0-D3(BJ)": 48.7, "r²SCAN-D4": 45.6}, {"member": "SiF4 + BBr3 → SiBrF3 + BBr2F", "ωB97M-V": -9.0, "PW6B95-D3(BJ)": -5.9, "PBE0-D3(BJ)": -6.1, "r²SCAN-D4": -5.9}, {"member": "SiF4 + BCl3 → SiClF3 + BCl2F", "ωB97M-V": -8.0, "PW6B95-D3(BJ)": -6.6, "PBE0-D3(BJ)": -6.3, "r²SCAN-D4": -5.9}, {"member": "SiF4 + BH3 → SiHF3 + BH2F", "ωB97M-V": -6.5, "PW6B95-D3(BJ)": -11.3, "PBE0-D3(BJ)": -10.6, "r²SCAN-D4": -4.1}, {"member": "SiF4 + CH3C(O)OH → SiF3OC(CH3)(O) + HF", "note": "Its own record has doubts.", "ωB97M-V": 48.9, "PW6B95-D3(BJ)": 50.8, "PBE0-D3(BJ)": 50.1, "r²SCAN-D4": 52.8}, {"member": "SiF4 + CH3CH(CH3)OH → SiF3OCH(CH3)2 + HF", "ωB97M-V": 22.9, "PW6B95-D3(BJ)": 22.7, "PBE0-D3(BJ)": 22.9, "r²SCAN-D4": 26.7}, {"member": "SiF4 + CH3CH2OH → SiF3OCH2CH3 + HF", "ωB97M-V": 24.1, "PW6B95-D3(BJ)": 24.7, "PBE0-D3(BJ)": 23.7, "r²SCAN-D4": 27.8}, {"member": "SiF4 + CH3OH → SiF3OCH3 + HF", "ωB97M-V": 25.6, "PW6B95-D3(BJ)": 26.5, "PBE0-D3(BJ)": 25.4, "r²SCAN-D4": 29.3}, {"member": "SiF4 + CH3SH → SiF3SCH3 + HF", "ωB97M-V": 88.2, "PW6B95-D3(BJ)": 87.3, "PBE0-D3(BJ)": 79.3, "r²SCAN-D4": 89.9}, {"member": "SiF4 + GeH4 → SiHF3 + GeH3F", "ωB97M-V": 89.1, "PW6B95-D3(BJ)": 87.3, "PBE0-D3(BJ)": 88.8, "r²SCAN-D4": 93.8}, {"member": "SiF4 + H2O2 → SiF3OOH + HF", "ωB97M-V": 50.9, "PW6B95-D3(BJ)": 52.8, "PBE0-D3(BJ)": 51.6, "r²SCAN-D4": 51.8}, {"member": "SiF4 + HBr → SiBrF3 + HF", "ωB97M-V": 64.6, "PW6B95-D3(BJ)": 64.4, "PBE0-D3(BJ)": 58.1, "r²SCAN-D4": 67.5}, {"member": "SiF4 + HCOOH → SiF3OCHO + HF", "ωB97M-V": 54.3, "PW6B95-D3(BJ)": 56.6, "PBE0-D3(BJ)": 55.6, "r²SCAN-D4": 58.7}, {"member": "SiF4 + HCl → SiClF3 + HF", "ωB97M-V": 55.0, "PW6B95-D3(BJ)": 55.0, "PBE0-D3(BJ)": 49.9, "r²SCAN-D4": 57.4}, {"member": "SiF4 + HI → SiF3I + HF", "ωB97M-V": 81.3, "PW6B95-D3(BJ)": 79.3, "PBE0-D3(BJ)": 71.9, "r²SCAN-D4": 83.6}, {"member": "SiF4 + HN(CH3)2 → SiF3N(CH3)2 + HF", "ωB97M-V": 62.5, "PW6B95-D3(BJ)": 63.8, "PBE0-D3(BJ)": 59.7, "r²SCAN-D4": 69.1}, {"member": "SiF4 + N2H4 → SiF3NHNH2 + HF", "ωB97M-V": 66.7, "PW6B95-D3(BJ)": 68.4, "PBE0-D3(BJ)": 63.5, "r²SCAN-D4": 72.2}, {"member": "SiF4 + PH3 → PH2SiF3 + HF", "ωB97M-V": 129.3, "PW6B95-D3(BJ)": 126.7, "PBE0-D3(BJ)": 115.9, "r²SCAN-D4": 130.7}, {"member": "SiF4 + Si(CH3)3(N(CH3)2) → SiF3N(CH3)2 + SiF(CH3)3", "ωB97M-V": -33.7, "PW6B95-D3(BJ)": -35.5, "PBE0-D3(BJ)": -32.7, "r²SCAN-D4": -33.1}, {"member": "SiF4 + Si2Cl6 → SiCl3SiF3 + SiCl3F", "ωB97M-V": 20.9, "PW6B95-D3(BJ)": 23.8, "PBE0-D3(BJ)": 25.6, "r²SCAN-D4": 22.0}, {"member": "SiF4 + Si2H6 → SiH3SiF3 + SiH3F", "ωB97M-V": 26.7, "PW6B95-D3(BJ)": 27.4, "PBE0-D3(BJ)": 30.5, "r²SCAN-D4": 33.2}, {"member": "SiF4 + Si2H6 → SiHF3 + SiH3SiH2F", "ωB97M-V": 26.0, "PW6B95-D3(BJ)": 25.8, "PBE0-D3(BJ)": 27.9, "r²SCAN-D4": 31.0}, {"member": "SiF4 + SiCl(CH3)3 → SiClF3 + SiF(CH3)3", "ωB97M-V": 13.9, "PW6B95-D3(BJ)": 14.7, "PBE0-D3(BJ)": 16.5, "r²SCAN-D4": 14.3}, {"member": "SiF4 + SiCl4 → SiClF3 + SiCl3F", "ωB97M-V": 1.6, "PW6B95-D3(BJ)": 3.7, "PBE0-D3(BJ)": 4.7, "r²SCAN-D4": 1.3}, {"member": "SiF4 + SiH(CH3)3 → SiHF3 + SiF(CH3)3", "ωB97M-V": -12.7, "PW6B95-D3(BJ)": -11.8, "PBE0-D3(BJ)": -10.2, "r²SCAN-D4": -9.3}, {"member": "SiF4 + SiH2Cl2 → SiClF3 + SiH2ClF", "ωB97M-V": 9.0, "PW6B95-D3(BJ)": 10.7, "PBE0-D3(BJ)": 11.8, "r²SCAN-D4": 10.2}, {"member": "SiF4 + SiH2Cl2 → SiHCl2SiF3 + HF", "ωB97M-V": 169.6, "PW6B95-D3(BJ)": 162.6, "PBE0-D3(BJ)": 150.2, "r²SCAN-D4": 168.3}, {"member": "SiF4 + SiH2Cl2 → SiHF3 + SiHCl2F", "ωB97M-V": -2.0, "PW6B95-D3(BJ)": -0.9, "PBE0-D3(BJ)": 0.5, "r²SCAN-D4": 0.4}, {"member": "SiF4 + SiH2I2 → SiF3I + SiH2FI", "ωB97M-V": 23.4, "PW6B95-D3(BJ)": 27.2, "PBE0-D3(BJ)": 28.7, "r²SCAN-D4": 25.8}, {"member": "SiF4 + SiH3N(CH3)2 → SiF3N(CH3)2 + SiH3F", "ωB97M-V": -15.3, "PW6B95-D3(BJ)": -15.3, "PBE0-D3(BJ)": -12.9, "r²SCAN-D4": -12.1}, {"member": "SiF4 + SiH4 → SiH3SiF3 + HF", "ωB97M-V": 157.7, "PW6B95-D3(BJ)": 151.3, "PBE0-D3(BJ)": 138.9, "r²SCAN-D4": 157.6}, {"member": "SiF4 + SiHCl3 → SiCl3SiF3 + HF", "ωB97M-V": 169.4, "PW6B95-D3(BJ)": 162.2, "PBE0-D3(BJ)": 149.8, "r²SCAN-D4": 167.4}, {"member": "SiF4 + TiCl4 → SiClF3 + TiCl3F", "ωB97M-V": 26.0, "PW6B95-D3(BJ)": 33.6, "PBE0-D3(BJ)": 29.4, "r²SCAN-D4": 29.6}, {"member": "SiF4 + Zn(C2H5)2 → SiF3CH2CH3 + Zn(C2H5)F", "ωB97M-V": 9.2, "PW6B95-D3(BJ)": 8.9, "PBE0-D3(BJ)": 7.1, "r²SCAN-D4": 10.5}], "agreement": {"margin": 4.0, "all methods": {"on_each_member's_sign": {"agree": 41, "disagree": 0, "too_close_to_tell": 2}, "on_each_pair's_order": {"agree": 826, "disagree": 0, "too_close_to_tell": 77}}, "PW6B95-D3(BJ) against ωB97M-V": {"on_each_member's_sign": {"agree": 41, "disagree": 0, "too_close_to_tell": 2}, "on_each_pair's_order": {"agree": 841, "disagree": 0, "too_close_to_tell": 62}, "mean_difference": 0.163, "mean_absolute_difference_as_percent_of_the_mean_size": 4.0, "mean_absolute_difference_in_changes_between_members_as_percent_of_their_mean_size": 4.7}, "PBE0-D3(BJ) against ωB97M-V": {"on_each_member's_sign": {"agree": 41, "disagree": 0, "too_close_to_tell": 2}, "on_each_pair's_order": {"agree": 834, "disagree": 0, "too_close_to_tell": 69}, "mean_difference": -1.62, "mean_absolute_difference_as_percent_of_the_mean_size": 8.1, "mean_absolute_difference_in_changes_between_members_as_percent_of_their_mean_size": 9.8}, "r²SCAN-D4 against ωB97M-V": {"on_each_member's_sign": {"agree": 41, "disagree": 0, "too_close_to_tell": 2}, "on_each_pair's_order": {"agree": 843, "disagree": 0, "too_close_to_tell": 60}, "mean_difference": 2.51, "mean_absolute_difference_as_percent_of_the_mean_size": 5.4, "mean_absolute_difference_in_changes_between_members_as_percent_of_their_mean_size": 3.6}}}, {"quantity": "the enthalpy of the fastest path's highest saddle over the free reactants at 298 K, in kJ/mol", "methods_and_checks": ["Single points in def2-TZVPD in PySCF, on ωB97X-D3(BJ) structures (or in a few cases ωB97X-V's) that the learned potential OrbMol-v2 proposed, with harmonic thermal terms. Each is one reaction of free molecules in the gas, which was listed by rule, and the pair may react faster in another way. Against measurements on small molecules, ωB97M-V missed three of our five marks. Its reaction enthalpies are off by 7 kJ/mol on average (8%) in 27 cases with no transition metal, which passed, and by 20 (24%) in 14 with one, which missed. Its 16 rates of abstraction are off threefold on average, which passed. Its 12 other rates are off twentyfold, and their changes between like cases by 106%, which missed. The worst are its only two of transition metals: Ti(NMe2)4 with NH3 is ten million times too slow, for no known reason, and Fe(CO)4 with H2, which changes spin, 20,000 times too fast. Its 20 activation energies are off by 7 kJ/mol (42%), which missed. In that order CCSD(T), which lacks that Ti case, is off by 6%, 16%, elevenfold, eightfold and 21%. Four more cases have no calculated rate. Nearly all the rates are of silanes and germanes, and none is of Mo, W, Ru, Rh or Ir, nor of an exchange between centres, a silylation, an addition to an oxo or a transfer of O."], "members": [{"member": "SiF4 + (CH3)2NNH2 → SiF3NHN(CH3)2 + HF", "ωB97M-V": 98.4, "PW6B95-D3(BJ)": 102.8, "PBE0-D3(BJ)": 92.2, "r²SCAN-D4": 91.1}, {"member": "SiF4 + (CH3)3CNH2 → SiF3NHC(CH3)3 + HF", "ωB97M-V": 85.8, "PW6B95-D3(BJ)": 88.8, "PBE0-D3(BJ)": 79.5, "r²SCAN-D4": 79.1}, {"member": "SiF4 + Al(C2H5)3 → SiF3CH2CH3 + Al(C2H5)2F", "ωB97M-V": 23.8, "PW6B95-D3(BJ)": 19.2, "PBE0-D3(BJ)": 25.8, "r²SCAN-D4": 19.9}, {"member": "SiF4 + Al(CH3)2Cl → SiClF3 + Al(CH3)2F", "ωB97M-V": 15.9, "PW6B95-D3(BJ)": 13.4, "PBE0-D3(BJ)": 17.5, "r²SCAN-D4": 13.2}, {"member": "SiF4 + Al(CH3)3 → SiF3CH3 + Al(CH3)2F", "ωB97M-V": 22.1, "PW6B95-D3(BJ)": 20.1, "PBE0-D3(BJ)": 23.2, "r²SCAN-D4": 16.9}, {"member": "SiF4 + AlCl3 → SiClF3 + AlCl2F", "ωB97M-V": 19.4, "PW6B95-D3(BJ)": 17.7, "PBE0-D3(BJ)": 20.7, "r²SCAN-D4": 16.1}, {"member": "SiF4 + AlH(CH3)2 → SiHF3 + Al(CH3)2F", "note": "Its own record has doubts.", "ωB97M-V": -18.5, "PW6B95-D3(BJ)": -19.1, "PBE0-D3(BJ)": -17.0, "r²SCAN-D4": -21.0}, {"member": "SiF4 + AlH3 → SiHF3 + AlH2F", "note": "Its own record has doubts.", "ωB97M-V": -7.9, "PW6B95-D3(BJ)": -14.6, "PBE0-D3(BJ)": -12.3, "r²SCAN-D4": -17.3}, {"member": "SiF4 + AlI3 → SiF3I + AlFI2", "ωB97M-V": 37.6, "PW6B95-D3(BJ)": 34.9, "PBE0-D3(BJ)": 38.4, "r²SCAN-D4": 36.9}, {"member": "SiF4 + BBr3 → SiBrF3 + BBr2F", "ωB97M-V": 106.5, "PW6B95-D3(BJ)": 109.6, "PBE0-D3(BJ)": 109.2, "r²SCAN-D4": 110.1}, {"member": "SiF4 + BCl3 → SiClF3 + BCl2F", "ωB97M-V": 106.1, "PW6B95-D3(BJ)": 108.7, "PBE0-D3(BJ)": 108.6, "r²SCAN-D4": 107.4}, {"member": "SiF4 + BH3 → SiHF3 + BH2F", "ωB97M-V": 57.8, "PW6B95-D3(BJ)": 47.0, "PBE0-D3(BJ)": 46.2, "r²SCAN-D4": 45.9}, {"member": "SiF4 + CH3C(O)OH → SiF3OC(CH3)(O) + HF", "note": "Its own record has doubts.", "ωB97M-V": 33.0, "PW6B95-D3(BJ)": 35.2, "PBE0-D3(BJ)": 31.3, "r²SCAN-D4": 26.8}, {"member": "SiF4 + CH3CH(CH3)OH → SiF3OCH(CH3)2 + HF", "ωB97M-V": 65.1, "PW6B95-D3(BJ)": 66.4, "PBE0-D3(BJ)": 63.3, "r²SCAN-D4": 57.8}, {"member": "SiF4 + CH3CH2OH → SiF3OCH2CH3 + HF", "ωB97M-V": 67.9, "PW6B95-D3(BJ)": 69.2, "PBE0-D3(BJ)": 66.2, "r²SCAN-D4": 60.4}, {"member": "SiF4 + CH3OH → SiF3OCH3 + HF", "ωB97M-V": 73.2, "PW6B95-D3(BJ)": 74.5, "PBE0-D3(BJ)": 71.5, "r²SCAN-D4": 65.8}, {"member": "SiF4 + CH3SH → SiF3SCH3 + HF", "ωB97M-V": 149.4, "PW6B95-D3(BJ)": 146.3, "PBE0-D3(BJ)": 134.7, "r²SCAN-D4": 132.3}, {"member": "SiF4 + GeH4 → SiHF3 + GeH3F", "ωB97M-V": 188.8, "PW6B95-D3(BJ)": 182.1, "PBE0-D3(BJ)": 184.4, "r²SCAN-D4": 184.3}, {"member": "SiF4 + H2O2 → SiF3OOH + HF", "ωB97M-V": 110.2, "PW6B95-D3(BJ)": 112.9, "PBE0-D3(BJ)": 108.2, "r²SCAN-D4": 99.2}, {"member": "SiF4 + HBr → SiBrF3 + HF", "ωB97M-V": 159.0, "PW6B95-D3(BJ)": 157.7, "PBE0-D3(BJ)": 148.7, "r²SCAN-D4": 144.9}, {"member": "SiF4 + HCOOH → SiF3OCHO + HF", "ωB97M-V": 43.1, "PW6B95-D3(BJ)": 45.4, "PBE0-D3(BJ)": 40.9, "r²SCAN-D4": 35.6}, {"member": "SiF4 + HCl → SiClF3 + HF", "ωB97M-V": 153.0, "PW6B95-D3(BJ)": 152.0, "PBE0-D3(BJ)": 144.3, "r²SCAN-D4": 138.9}, {"member": "SiF4 + HI → SiF3I + HF", "ωB97M-V": 174.7, "PW6B95-D3(BJ)": 171.8, "PBE0-D3(BJ)": 161.8, "r²SCAN-D4": 159.9}, {"member": "SiF4 + HN(CH3)2 → SiF3N(CH3)2 + HF", "ωB97M-V": 80.2, "PW6B95-D3(BJ)": 86.7, "PBE0-D3(BJ)": 75.3, "r²SCAN-D4": 73.5}, {"member": "SiF4 + N2H4 → SiF3NHNH2 + HF", "ωB97M-V": 98.1, "PW6B95-D3(BJ)": 101.8, "PBE0-D3(BJ)": 91.1, "r²SCAN-D4": 88.4}, {"member": "SiF4 + PH3 → PH2SiF3 + HF", "ωB97M-V": 236.0, "PW6B95-D3(BJ)": 228.6, "PBE0-D3(BJ)": 214.1, "r²SCAN-D4": 215.0}, {"member": "SiF4 + Si(CH3)3(N(CH3)2) → SiF3N(CH3)2 + SiF(CH3)3", "ωB97M-V": 52.0, "PW6B95-D3(BJ)": 52.7, "PBE0-D3(BJ)": 60.9, "r²SCAN-D4": 55.1}, {"member": "SiF4 + Si2Cl6 → SiCl3SiF3 + SiCl3F", "ωB97M-V": 288.1, "PW6B95-D3(BJ)": 282.8, "PBE0-D3(BJ)": 293.6, "r²SCAN-D4": 288.4}, {"member": "SiF4 + Si2H6 → SiH3SiF3 + SiH3F", "ωB97M-V": 228.5, "PW6B95-D3(BJ)": 218.0, "PBE0-D3(BJ)": 223.0, "r²SCAN-D4": 221.2}, {"member": "SiF4 + Si2H6 → SiHF3 + SiH3SiH2F", "ωB97M-V": 166.3, "PW6B95-D3(BJ)": 159.6, "PBE0-D3(BJ)": 162.7, "r²SCAN-D4": 162.4}, {"member": "SiF4 + SiCl(CH3)3 → SiClF3 + SiF(CH3)3", "ωB97M-V": 147.1, "PW6B95-D3(BJ)": 145.7, "PBE0-D3(BJ)": 151.7, "r²SCAN-D4": 147.9}, {"member": "SiF4 + SiCl4 → SiClF3 + SiCl3F", "ωB97M-V": 166.9, "PW6B95-D3(BJ)": 164.1, "PBE0-D3(BJ)": 168.6, "r²SCAN-D4": 165.7}, {"member": "SiF4 + SiH(CH3)3 → SiHF3 + SiF(CH3)3", "ωB97M-V": 138.3, "PW6B95-D3(BJ)": 133.9, "PBE0-D3(BJ)": 136.0, "r²SCAN-D4": 134.3}, {"member": "SiF4 + SiH2Cl2 → SiClF3 + SiH2ClF", "ωB97M-V": 146.8, "PW6B95-D3(BJ)": 144.1, "PBE0-D3(BJ)": 148.5, "r²SCAN-D4": 146.4}, {"member": "SiF4 + SiH2Cl2 → SiHCl2SiF3 + HF", "ωB97M-V": 303.8, "PW6B95-D3(BJ)": 296.1, "PBE0-D3(BJ)": 280.3, "r²SCAN-D4": 280.3}, {"member": "SiF4 + SiH2Cl2 → SiHF3 + SiHCl2F", "ωB97M-V": 167.7, "PW6B95-D3(BJ)": 161.0, "PBE0-D3(BJ)": 162.1, "r²SCAN-D4": 159.8}, {"member": "SiF4 + SiH2I2 → SiF3I + SiH2FI", "ωB97M-V": 161.2, "PW6B95-D3(BJ)": 154.1, "PBE0-D3(BJ)": 158.8, "r²SCAN-D4": 158.7}, {"member": "SiF4 + SiH3N(CH3)2 → SiF3N(CH3)2 + SiH3F", "ωB97M-V": 30.8, "PW6B95-D3(BJ)": 33.4, "PBE0-D3(BJ)": 36.8, "r²SCAN-D4": 32.5}, {"member": "SiF4 + SiH4 → SiH3SiF3 + HF", "ωB97M-V": 289.7, "PW6B95-D3(BJ)": 282.4, "PBE0-D3(BJ)": 266.5, "r²SCAN-D4": 267.4}, {"member": "SiF4 + SiHCl3 → SiCl3SiF3 + HF", "ωB97M-V": 310.2, "PW6B95-D3(BJ)": 302.6, "PBE0-D3(BJ)": 287.2, "r²SCAN-D4": 286.4}, {"member": "SiF4 + TiCl4 → SiClF3 + TiCl3F", "ωB97M-V": 87.9, "PW6B95-D3(BJ)": 85.9, "PBE0-D3(BJ)": 89.9, "r²SCAN-D4": 85.3}, {"member": "SiF4 + Zn(C2H5)2 → SiF3CH2CH3 + Zn(C2H5)F", "ωB97M-V": 73.9, "PW6B95-D3(BJ)": 68.6, "PBE0-D3(BJ)": 75.1, "r²SCAN-D4": 69.4}], "agreement": {"margin": 4.0, "all methods": {"on_each_member's_sign": {"agree": 42, "disagree": 0}, "on_each_pair's_order": {"agree": 806, "disagree": 8, "too_close_to_tell": 47}}, "PW6B95-D3(BJ) against ωB97M-V": {"on_each_member's_sign": {"agree": 42, "disagree": 0}, "on_each_pair's_order": {"agree": 830, "disagree": 1, "too_close_to_tell": 30}, "mean_difference": -2.23, "mean_absolute_difference_as_percent_of_the_mean_size": 3.4, "mean_absolute_difference_in_changes_between_members_as_percent_of_their_mean_size": 5.2}, "PBE0-D3(BJ) against ωB97M-V": {"on_each_member's_sign": {"agree": 42, "disagree": 0}, "on_each_pair's_order": {"agree": 819, "disagree": 7, "too_close_to_tell": 35}, "mean_difference": -4.01, "mean_absolute_difference_as_percent_of_the_mean_size": 5.2, "mean_absolute_difference_in_changes_between_members_as_percent_of_their_mean_size": 8.9}, "r²SCAN-D4 against ωB97M-V": {"on_each_member's_sign": {"agree": 42, "disagree": 0}, "on_each_pair's_order": {"agree": 819, "disagree": 7, "too_close_to_tell": 35}, "mean_difference": -7.04, "mean_absolute_difference_as_percent_of_the_mean_size": 6.4, "mean_absolute_difference_in_changes_between_members_as_percent_of_their_mean_size": 8.0}}}]}